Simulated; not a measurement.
{"material": "P3₁21 GeO₂(10-10) on I-42m Zr₃GeO₈(101)", "family": "junctions of semiconductors and insulators", "design": {"substrate": "Zr3GeO8", "film": "GeO2 P3_121", "fit": 1}, "method": "One abrupt interface between two stoichiometric slabs in vacuum, at 0 K, with the film strained to the substrate. Indices are on the axes of each space group's standard setting. Each crystal was relaxed beforehand in r²SCAN+rVV10 in VASP. The learned potential PET-MAD ranked its faces and endings, and with D3 chose the arrangement, and but for magnetic metals and some other magnets set the film's thinning and inner displacements and each slab's far face, which DFT holds as they are. r²SCAN+rVV10 in our DFT code (PAW, 480 eV, dipole correction) relaxed up to 6 Å on each side of the interface, and the same atoms of each slab alone, for up to three pairs of endings. The values are those of the pair with the highest work of separation less the cost of its two cuts, which is the potential's less what the bare slabs gain in DFT. Band edges are those of the unstrained bulk crystals in HSE06, plus any spin–orbit shift from r²SCAN in VASP, lined up by the atoms' potentials in each slab's middle, and followed to the interface along any field there.", "check_against_measurements": {"summary": "The valence offsets were compared with published measurements on 103 pairs, whatever face was measured, and the conduction offsets on 40, many of them derived from measured gaps. They were 0.91 and 0.93 eV off (root mean square). Half of the valence offsets were within 0.38 eV, but 19 missed by over 1 eV, and the worst by 3.9 eV. Sorted afterwards, those with a face that is said to be made neutral by a partly filled plane, or with a warning of a field, did no better than predicting no change, and those with a gap of over 6 eV were about 1.2 eV off. The work and the dipole are unchecked. About a fifth of the library was added after this comparison: most of its magnets, ordered alloys and semimetals, every crystal of over 24 atoms, and those with Pr, Nd or a noble gas.", "properties": {"valence offset": {"bar": "missed, with a mean error in a change of 0.92 eV, against a bar of 0.35 and 1.76 for predicting no change", "least_change_taken_as_resolved": "0.95 eV"}, "conduction offset": {"bar": "missed, with a mean error in a change of 0.70 eV, against a bar of 0.35 and 1.42 for predicting no change", "least_change_taken_as_resolved": "0.95 eV"}}}, "known_limit": "Our DFT code often warns that a k-mesh, which is shifted off Γ, lacks the crystal's symmetry. For 107 bulk crystals with that warning, the HSE06 gaps were within 0.1 eV of VASP's. Its effect on the slabs is untested.", "warnings": ["Nothing tests how far the two crystals would react in time, or whether this interface could be grown. Other faces, endings or oxygen contents can give very different values."], "caution": "Some of these results are doubtful; see the notes after them.", "substrate": {"formula": "Zr3GeO8", "space_group": "I-42m", "lattice_lengths_A": [5.009, 5.009, 10.454], "face": "(101)", "cells_in_the_ending": 1, "outer_planes_before_relaxing": "O, ZrO at 0.6 Å, ZrO at 1.5 Å, O at 1.8 Å (the cut goes through a plane of O₂, and leaves it partly filled, with O)", "on_the_relaxed_bare_face": "each element's outermost atom lies at a depth of 0.0 Å for O, 0.8 Å for Zr and 3.9 Å for Ge", "hse06_gap_eV": 5.72, "r2scan_rvv10_gap_without_spin_orbit_coupling_eV": 4.58, "spin_orbit_coupling_included": true, "bare_ionisation_energy_eV": 7.92, "bare_electron_affinity_eV": 2.21}, "film": {"formula": "GeO2", "space_group": "P3_121", "lattice_lengths_A": [4.927, 4.927, 5.651], "face": "(10-10)", "cells_in_the_ending": 1, "outer_planes_before_relaxing": "O, GeO at 0.5 Å, GeO at 1.2 Å, O at 1.6 Å", "on_the_relaxed_bare_face": "each element's outermost atom lies at a depth of 0.0 Å for O and 1.0 Å for Ge", "note": "The lattice lengths are the unstrained crystal's, and the bare levels the strained film's.", "hse06_gap_eV": 5.43, "r2scan_rvv10_gap_without_spin_orbit_coupling_eV": 4.14, "spin_orbit_coupling_included": true, "bare_ionisation_energy_eV": 11.1, "bare_electron_affinity_eV": 5.67}, "fit": "2 cells of GeO₂(10-10) on 2 of Zr₃GeO₈(101), with [1-210] along [010], in 58.1 Å² and 186 atoms; the film is strained by +2.6% and +1.7% in the plane and −1.1% along its normal", "values": {"valence_offset_eV": -0.6, "conduction_offset_eV": -0.88, "work_of_separation_J_per_m2": 2.74, "shortest_distance_across_A": 1.75, "interface_dipole_eV": 2.58, "alignment": "staggered (type II), with the lower conduction edge in GeO₂ and the higher valence edge in Zr₃GeO₈"}, "standard_errors": {}, "definitions": {"valence_offset_eV": "The film's valence edge less the substrate's.", "conduction_offset_eV": "The film's conduction edge less the substrate's.", "work_of_separation_J_per_m2": "The energy to part the interface into two relaxed slabs, with the film still strained.", "shortest_distance_across_A": "The shortest distance between an atom of the substrate and one of the film.", "interface_dipole_eV": "How far joining raises the film's levels against the substrate's, from where a common vacuum level puts them."}, "search": ["the learned potential PET-MAD, with D3's dispersion, relaxed 120 placings of 6 pairs of endings, and has a work of separation of 2.65 J/m² for this one", "Zr₃GeO₈ ends, before relaxing and in one cell of its face, in O, ZrO at 0.6 Å, ZrO at 1.5 Å, O at 1.8 Å (the cut goes through a plane of O₂, and leaves it partly filled, with O)", "GeO₂ ends, before relaxing and in one cell of its face, in O, GeO at 0.5 Å, GeO at 1.2 Å, O at 1.6 Å", "GeO₂ is chiral, and the search may have laid it in either hand"], "other_endings": ["in the same DFT with Zr₃GeO₈ ending in ZrO, O₂ at 0.8 Å, Ge at 1.4 Å, O₂ at 2.0 Å, which ranks 0.28 J/m² behind: valence offset −1.39 eV, conduction offset −1.68 eV, dipole +2.42 eV and work of separation 2.28 J/m², with a bare ionisation energy of 7.28 eV for Zr₃GeO₈ and Ge–O nearest across (its joined cell's furthest atom, of O, moved 0.82 Å; less sure, for states deep in a bare slab's gap and a rearranged bare slab)", "in the same DFT with Zr₃GeO₈ ending in ZrO, O at 0.3 Å, ZrO at 1.2 Å, O₂ at 1.8 Å, which ranks 0.43 J/m² behind: valence offset −0.53 eV, conduction offset −0.81 eV, dipole +3.13 eV and work of separation 2.15 J/m², with a bare ionisation energy of 7.44 eV for Zr₃GeO₈ and Ge–O nearest across (its joined cell's furthest atom, of O, moved 0.86 Å; less sure, for states deep in a bare slab's gap and a rearranged bare slab)"], "bonding": "shortest distance across 1.75 Å (Ge–O, the film's atom first); contacts within 1.17 times their covalent radii and 0.7 Å of both atoms' shortest: Ge–O 3.4 per nm² at 1.75–1.78 Å, O–Zr 3.4 per nm² at 1.97–2.01 Å", "structure": {"cell_A": [[5.009, 0.0, 0.0], [0.0, 11.592, 0.0], [0.0, 0.0, 51.84]], "symbols": "O Ge O O Zr O O Zr O O Zr O O Ge O O Zr O O Zr O O Zr O O Ge O O Zr O O Zr O O Zr O O Ge O O Zr O O Zr O O Zr O O Ge O O Zr O O Zr O O Zr O O Ge O O Zr O O Zr O O Zr O O Ge O O Zr O O Zr O O Zr O O Ge O O Zr O O Zr O O Zr O O Ge O O O Ge Ge O O O Ge O O O Ge Ge O O O Ge O O O Ge Ge O O O Ge O O O Ge Ge O O O Ge O O O Ge Ge O O O Ge O O O Ge Ge O O O Ge O O O Ge Ge O O O Ge O O O Ge Ge O O O Ge O O O Ge Ge O O O Ge O O O Ge Ge O O", "substrate_atoms": 96, "positions_from_the_learned_potential_A": [[1.06, 2.66, 6.67], [2.06, 3.69, 7.6], [1.58, 5.37, 7.79], [1.59, 0.33, 7.87], [0.09, 1.47, 8.21], [3.67, 3.43, 8.23], [1.11, 3.19, 9.18], [4.99, 5.17, 9.34], [3.52, 1.21, 9.63], [1.05, 0.8, 10.31], [2.56, 2.69, 10.61], [4.06, 4.0, 10.95], [1.45, 4.85, 11.15], [5.0, 0.37, 11.67], [3.94, 1.69, 12.23], [1.52, 2.54, 12.33], [0.0, 3.82, 12.8], [1.07, 0.0, 13.04], [0.99, 5.34, 13.76], [2.5, 1.47, 13.93], [3.49, 3.39, 14.1], [1.07, 2.93, 14.82], [2.5, 4.91, 15.06], [1.52, 0.39, 15.54], [3.94, 1.24, 15.63], [0.0, 2.55, 16.19], [3.94, 3.86, 16.75], [1.52, 4.7, 16.84], [2.5, 0.19, 17.32], [1.07, 2.17, 17.56], [3.49, 1.71, 18.28], [2.5, 3.63, 18.45], [3.49, 5.56, 18.62], [1.04, 5.08, 19.32], [0.06, 1.31, 19.53], [1.56, 2.58, 20.07], [3.93, 3.41, 20.2], [4.95, 4.78, 20.68], [1.53, 0.32, 21.25], [4.09, 1.02, 21.26], [2.65, 2.37, 21.86], [0.92, 4.35, 22.1], [3.37, 4.06, 22.93], [0.17, 0.22, 22.92], [1.24, 1.95, 23.28], [3.82, 1.55, 23.61], [4.92, 3.34, 23.98], [1.29, 4.95, 24.67], [3.57, 8.46, 6.67], [4.56, 9.49, 7.6], [4.09, 11.17, 7.79], [4.09, 6.12, 7.87], [2.6, 7.27, 8.21], [1.16, 9.22, 8.23], [3.62, 8.99, 9.18], [2.49, 10.97, 9.34], [1.02, 7.01, 9.63], [3.55, 6.6, 10.31], [0.06, 8.49, 10.61], [1.56, 9.8, 10.95], [3.95, 10.65, 11.15], [2.49, 6.17, 11.67], [1.44, 7.49, 12.23], [4.02, 8.34, 12.33], [2.5, 9.62, 12.8], [3.57, 5.8, 13.04], [3.49, 11.14, 13.76], [0.0, 7.26, 13.93], [0.99, 9.19, 14.1], [3.57, 8.73, 14.82], [0.0, 10.7, 15.06], [4.02, 6.19, 15.54], [1.44, 7.04, 15.63], [2.5, 8.35, 16.19], [1.44, 9.65, 16.75], [4.02, 10.5, 16.84], [0.0, 5.99, 17.32], [3.57, 7.96, 17.56], [0.99, 7.5, 18.28], [0.0, 9.43, 18.45], [0.99, 11.35, 18.62], [3.58, 10.87, 19.35], [2.51, 7.09, 19.57], [4.01, 8.38, 20.07], [1.45, 9.22, 20.11], [2.5, 10.51, 20.71], [3.79, 6.02, 21.19], [1.37, 6.84, 21.28], [4.91, 8.15, 21.91], [3.34, 10.05, 22.23], [0.73, 9.8, 22.66], [2.26, 5.92, 22.91], [3.52, 7.54, 23.22], [1.12, 7.49, 23.73], [2.28, 9.12, 23.9], [1.41, 11.03, 24.66], [3.41, 5.24, 45.17], [4.07, 3.86, 44.29], [3.92, 2.36, 45.17], [0.72, 4.3, 43.96], [1.68, 1.22, 43.84], [3.34, 0.97, 44.28], [0.83, 5.77, 42.97], [4.23, 0.64, 42.79], [3.37, 3.5, 42.74], [1.5, 5.3, 41.44], [2.55, 3.89, 41.26], [1.64, 2.44, 40.93], [3.66, 4.36, 39.99], [4.37, 1.35, 39.65], [1.01, 1.89, 39.4], [3.51, 5.78, 38.97], [1.87, 0.52, 38.72], [1.16, 3.3, 38.37], [4.14, 5.24, 37.43], [0.12, 3.84, 37.07], [4.14, 2.43, 36.72], [1.16, 4.36, 35.78], [1.87, 1.35, 35.43], [3.51, 1.89, 35.18], [1.01, 5.78, 34.75], [4.37, 0.52, 34.5], [3.66, 3.3, 34.15], [1.64, 5.24, 33.21], [2.62, 3.84, 32.86], [1.63, 2.43, 32.5], [3.66, 4.36, 31.56], [4.37, 1.35, 31.22], [1.01, 1.89, 30.96], [3.51, 5.78, 30.54], [1.88, 0.53, 30.28], [1.14, 3.32, 29.95], [4.14, 5.26, 29.0], [0.1, 3.84, 28.65], [4.11, 2.43, 28.35], [1.17, 4.39, 27.38], [1.93, 1.44, 26.76], [3.62, 1.9, 26.75], [0.94, 5.7, 26.24], [4.42, 0.43, 26.22], [4.08, 3.26, 25.77], [3.41, 11.03, 45.17], [4.07, 9.66, 44.29], [3.92, 8.15, 45.17], [0.72, 10.1, 43.96], [1.68, 7.01, 43.84], [3.34, 6.76, 44.28], [0.83, 11.56, 42.97], [4.23, 6.44, 42.79], [3.37, 9.3, 42.74], [1.5, 11.09, 41.44], [2.55, 9.69, 41.26], [1.64, 8.24, 40.93], [3.66, 10.16, 39.99], [4.37, 7.14, 39.65], [1.01, 7.69, 39.4], [3.51, 11.57, 38.97], [1.87, 6.32, 38.72], [1.16, 9.1, 38.37], [4.14, 11.04, 37.43], [0.12, 9.63, 37.07], [4.14, 8.23, 36.72], [1.16, 10.16, 35.78], [1.87, 7.14, 35.43], [3.51, 7.69, 35.18], [1.01, 11.57, 34.75], [4.37, 6.32, 34.5], [3.66, 9.1, 34.15], [1.64, 11.04, 33.21], [2.62, 9.63, 32.86], [1.63, 8.23, 32.5], [3.66, 10.16, 31.56], [4.37, 7.14, 31.22], [1.01, 7.69, 30.96], [3.52, 11.57, 30.53], [1.88, 6.33, 30.29], [1.11, 9.09, 29.91], [4.15, 11.04, 29.0], [0.11, 9.64, 28.6], [4.13, 8.25, 28.18], [1.22, 10.17, 27.35], [1.82, 7.1, 26.79], [3.47, 7.7, 26.66], [1.1, 11.56, 26.3], [4.3, 6.27, 26.05], [3.39, 9.05, 25.57]], "relaxed_positions_A": [[1.06, 2.66, 6.67], [2.06, 3.69, 7.6], [1.58, 5.37, 7.79], [1.59, 0.33, 7.87], [0.09, 1.47, 8.21], [3.67, 3.43, 8.23], [1.11, 3.19, 9.18], [4.99, 5.17, 9.34], [3.52, 1.21, 9.63], [1.05, 0.8, 10.31], [2.56, 2.69, 10.61], [4.06, 4.0, 10.95], [1.45, 4.85, 11.15], [5.0, 0.37, 11.67], [3.94, 1.69, 12.23], [1.52, 2.54, 12.33], [0.0, 3.82, 12.8], [1.07, 0.0, 13.04], [0.99, 5.34, 13.76], [2.5, 1.47, 13.93], [3.49, 3.39, 14.1], [1.07, 2.93, 14.82], [2.5, 4.91, 15.06], [1.52, 0.39, 15.54], [3.94, 1.24, 15.63], [0.0, 2.55, 16.19], [3.94, 3.86, 16.75], [1.52, 4.7, 16.84], [2.5, 0.19, 17.32], [1.07, 2.17, 17.56], [3.49, 1.71, 18.28], [2.5, 3.63, 18.45], [3.49, 5.56, 18.62], [1.04, 5.08, 19.31], [0.06, 1.31, 19.53], [1.56, 2.58, 20.07], [3.93, 3.41, 20.2], [4.96, 4.78, 20.68], [1.52, 0.31, 21.25], [4.08, 1.02, 21.25], [2.65, 2.38, 21.87], [0.94, 4.34, 22.09], [3.38, 4.07, 22.94], [0.16, 0.21, 22.91], [1.23, 1.95, 23.28], [3.81, 1.56, 23.6], [4.92, 3.34, 24.0], [1.29, 4.95, 24.67], [3.57, 8.46, 6.67], [4.56, 9.49, 7.6], [4.09, 11.17, 7.79], [4.09, 6.12, 7.87], [2.6, 7.27, 8.21], [1.16, 9.22, 8.23], [3.62, 8.99, 9.18], [2.49, 10.97, 9.34], [1.02, 7.01, 9.63], [3.55, 6.6, 10.31], [0.06, 8.49, 10.61], [1.56, 9.8, 10.95], [3.95, 10.65, 11.15], [2.49, 6.17, 11.67], [1.44, 7.49, 12.23], [4.02, 8.34, 12.33], [2.5, 9.62, 12.8], [3.57, 5.8, 13.04], [3.49, 11.14, 13.76], [0.0, 7.26, 13.93], [0.99, 9.19, 14.1], [3.57, 8.73, 14.82], [0.0, 10.7, 15.06], [4.02, 6.19, 15.54], [1.44, 7.04, 15.63], [2.5, 8.35, 16.19], [1.44, 9.65, 16.75], [4.02, 10.5, 16.84], [0.0, 5.99, 17.32], [3.57, 7.96, 17.56], [0.99, 7.5, 18.28], [0.0, 9.43, 18.45], [0.99, 11.35, 18.62], [3.58, 10.87, 19.36], [2.51, 7.09, 19.57], [4.0, 8.38, 20.07], [1.45, 9.21, 20.12], [2.5, 10.5, 20.72], [3.79, 6.02, 21.19], [1.37, 6.83, 21.28], [4.91, 8.15, 21.91], [3.34, 10.06, 22.24], [0.74, 9.8, 22.65], [2.26, 5.92, 22.91], [3.51, 7.55, 23.21], [1.11, 7.5, 23.74], [2.27, 9.12, 23.91], [1.39, 11.03, 24.66], [3.41, 5.23, 45.15], [4.07, 3.86, 44.27], [3.91, 2.36, 45.15], [0.72, 4.3, 43.94], [1.67, 1.22, 43.82], [3.33, 0.97, 44.27], [0.82, 5.77, 42.95], [4.23, 0.64, 42.77], [3.36, 3.5, 42.72], [1.5, 5.29, 41.42], [2.55, 3.89, 41.24], [1.64, 2.44, 40.91], [3.66, 4.36, 39.98], [4.37, 1.35, 39.63], [1.0, 1.89, 39.38], [3.51, 5.78, 38.95], [1.87, 0.52, 38.7], [1.16, 3.3, 38.35], [4.14, 5.24, 37.41], [0.11, 3.83, 37.06], [4.13, 2.43, 36.7], [1.16, 4.36, 35.76], [1.87, 1.35, 35.42], [3.51, 1.89, 35.16], [1.0, 5.78, 34.73], [4.37, 0.52, 34.48], [3.66, 3.3, 34.13], [1.63, 5.24, 33.19], [2.62, 3.83, 32.84], [1.63, 2.43, 32.48], [3.66, 4.36, 31.54], [4.37, 1.35, 31.2], [1.0, 1.89, 30.94], [3.51, 5.78, 30.52], [1.87, 0.53, 30.26], [1.15, 3.32, 29.94], [4.14, 5.26, 28.98], [0.11, 3.85, 28.64], [4.11, 2.43, 28.36], [1.18, 4.39, 27.37], [1.92, 1.44, 26.77], [3.62, 1.9, 26.76], [0.94, 5.7, 26.24], [4.41, 0.44, 26.22], [4.06, 3.26, 25.77], [3.41, 11.03, 45.15], [4.07, 9.65, 44.27], [3.91, 8.15, 45.15], [0.72, 10.1, 43.94], [1.67, 7.01, 43.82], [3.33, 6.76, 44.27], [0.82, 11.56, 42.95], [4.23, 6.43, 42.77], [3.36, 9.29, 42.72], [1.5, 11.09, 41.42], [2.55, 9.69, 41.24], [1.64, 8.23, 40.91], [3.66, 10.16, 39.98], [4.37, 7.14, 39.63], [1.0, 7.68, 39.38], [3.51, 11.57, 38.95], [1.87, 6.32, 38.7], [1.16, 9.1, 38.35], [4.14, 11.04, 37.41], [0.11, 9.63, 37.06], [4.13, 8.23, 36.7], [1.16, 10.16, 35.76], [1.87, 7.14, 35.42], [3.51, 7.68, 35.16], [1.0, 11.57, 34.73], [4.37, 6.32, 34.48], [3.66, 9.1, 34.13], [1.63, 11.04, 33.19], [2.62, 9.63, 32.84], [1.63, 8.23, 32.48], [3.66, 10.16, 31.54], [4.37, 7.14, 31.2], [1.0, 7.68, 30.94], [3.51, 11.57, 30.52], [1.87, 6.32, 30.26], [1.12, 9.09, 29.9], [4.15, 11.04, 28.98], [0.11, 9.64, 28.6], [4.12, 8.25, 28.19], [1.22, 10.16, 27.34], [1.82, 7.11, 26.78], [3.47, 7.7, 26.66], [1.09, 11.56, 26.3], [4.29, 6.27, 26.05], [3.41, 9.05, 25.57]], "largest_force_eV_per_A": 0.058}, "notes_on_the_results": {"warnings": ["Zr₃GeO₈'s bare levels, and so the dipole, are those of its partly filled plane, and may be far from a real surface's. So may the line-up, where the crystals hardly bond.", "Alone, the slab of GeO₂ has states deep in its gap, as a face that isn't fully reconstructed does. Its bare levels, the dipole and the work may therefore be far from a real surface's, and so may the line-up where the crystals hardly bond.", "The joined cell has rearranged, moving an atom of O in Zr₃GeO₈ by 2.7 Å, and another search could end elsewhere.", "Alone, the slab of Zr₃GeO₈ has rearranged, moving an atom of O by 2.4 Å, much as in the joined cell. Its bare levels are that slab's, and the work is measured against it.", "Alone, the slab of GeO₂ has rearranged, moving an atom of Ge by 1.5 Å. Its bare levels are that slab's, and the work is measured against it."]}, "run_times": ["structure search with the learned potential PET-MAD and D3 (186 atoms): 1,147 s on 16 vCPUs (AMD EPYC).", "r²SCAN+rVV10 potentials and edges of a bulk crystal in our DFT code, 2 runs (9 to 12 atoms): 4 to 9 s each on 16 vCPUs (AMD EPYC, Intel Xeon).", "HSE06 band edges of a bulk crystal in our DFT code, 2 runs (9 to 12 atoms): 9 to 13 s each on 16 vCPUs (AMD EPYC).", "r²SCAN+rVV10 relaxation of a slab in our DFT code, 7 runs (90 to 186 atoms): 73 to 650 s each on 16 vCPUs (AMD EPYC, Intel Xeon).", "r²SCAN+rVV10 single point of a slab in our DFT code, 7 runs (90 to 186 atoms): 36 to 199 s each on 16 vCPUs (AMD EPYC, Intel Xeon)."]}